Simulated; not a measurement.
{"formula": "Sc2Rh12P7", "space_group": "P-6", "property": "plasma frequency and Fermi velocity", "method": {"name": "r²SCAN", "program": "The DFT code and BoltzTraP2 26.3.1", "known_error": "In our tests on 28 metals, its plasma frequencies missed the measured ones by 13% in the median and were mostly too high, most of all in the magnets Fe and FeSn, at 1.7 and 2.6 times the measured."}, "notes": ["BoltzTraP2 interpolated the bands from 1525 irreducible k-points. The sums over the Fermi surface are at 300 K, without spin–orbit coupling. The plasma frequency is Drude's, unscreened. All electrons are taken to have one mean free path λ, which isn't calculated. Correlations that make electrons heavier are left out."], "structure": {"cell": {"a": 9.546, "c": 3.744}, "sites": [["Sc", "1a", 0, 0, 0], ["Sc", "1d", "1/3", "2/3", 0.5], ["Rh", "3j", 0.1213, 0.4054, 0], ["Rh", "3j", 0.3974, 0.219, 0], ["Rh", "3k", 0.0481, 0.7896, 0.5], ["Rh", "3k", 0.5176, 0.0695, 0.5], ["P", "1e", "2/3", "1/3", 0], ["P", "3j", 0.0761, 0.619, 0], ["P", "3k", 0.2601, 0.0459, 0.5]], "relaxed_in": "r²SCAN", "starting_structure": "a guess, made by putting other elements into another crystal's structure, and relaxing or resizing it with learned potentials"}, "values": {"plasma_frequency_eV": 2.2, "rms_fermi_velocity_1e5_m_per_s": 2.17, "resistivity_times_mean_free_path_1e-16_ohm_m2": 25.1, "lowest_plasma_frequency_eV": 1.82, "highest_plasma_frequency_eV": 2.82, "resistivity_times_mean_free_path_along_best_axis_1e-16_ohm_m2": 15.2, "resistivity_times_mean_free_path_along_worst_axis_1e-16_ohm_m2": 37.5}, "ground_state": {"method": "r²SCAN", "program": "dft", "energy_above_hull_meV_per_atom": 38, "magnetic_order": "none"}, "notes_on_the_results": {"notes": ["The plasma frequency is 1.82 eV in the ab plane and 2.82 along c, with a root mean square of 2.20. On their own k-mesh, these sums have 0.55 states per eV and atom at the Fermi level.", "The resistivity times λ is 37.5 × 10⁻¹⁶ Ω m² in the ab plane and 15.2 along c, with a harmonic mean of 25.1."]}, "run_times": {"this_property": ["r²SCAN single point with band energies, 10 runs (21 atoms, 176 k-points): from 12 s (bands at 35 k-points) to 2.0 min (bands at 320 k-points) on 16 vCPUs, summing to 11 min.", "BoltzTraP2, band interpolation and Boltzmann transport, 5 runs (21 atoms, 7 bands): from 3 s (35 irreducible k-points) to 12 s (1,525 irreducible k-points) on 4 vCPUs (Intel Xeon), summing to 25 s.", "Together these used 3.0 vCPU-hours."]}}